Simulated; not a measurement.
{"formula": "Fr2AlTe3O12", "space_group": "R-3m", "property": "Bader charges", "method": {"name": "r²SCAN, with Bader's analysis of the density", "program": "our DFT code", "known_error": "In our tests on over 100 crystals, our DFT code's and VASP's mean charges of an element differed by 0.01 e in the median, and by about 0.3 e at most, in perchlorates, where our DFT code's match a calculation with all the electrons."}, "notes": ["A Bader charge is not an oxidation state: in a salt it's usually smaller, and in an alloy it also counts how the atoms share the space.", "Our own script averages the atoms' charges, and gives any maximum of the density on a bond between two like atoms of a non-metal or metalloid to those atoms.", "Electrons between the atoms, as in an electride, count as an atom's unless the density has a maximum there.", "The values leave out spin–orbit coupling.", "The remaining notes are on the crystal's structure and ground state.", "Nearly all the compounds of Fr from which the hull is built are copies of like elements' compounds, so a missing competing phase is likelier than usual.", "Without a U, r²SCAN can turn an insulating oxide or halide with moments into a metal.", "r²SCAN can give a metal moments that are too large, or that the real one lacks, and can choose the wrong order."], "structure": {"cell": {"a": 7.24, "c": 17.149}, "sites": [["Fr", "6c", 0, 0, 0.3714], ["Al", "3a", 0, 0, 0], ["Te", "9d", 0.5, 0, 0.5], ["O", "18h", 0.1262, 0.8738, 0.9384], ["O", "18h", 0.1298, 0.8702, 0.1929]], "relaxed_in": "r²SCAN", "starting_structure": "a guess, made by putting other elements into another crystal's structure, with its cell estimated from like compounds, by learned potentials and a fit to DFT's volumes"}, "values": {"mean_charges_e": {"Fr": 0.92, "Al": 2.62, "Te": 3.49, "O": -1.25}, "mean_basin_volumes_Å3": {"Fr": 34.8, "Al": 3.2, "Te": 8.4, "O": 13.4}}, "ground_state": {"method": "r²SCAN", "program": "our DFT code", "energy_above_hull_meV_per_atom": 16, "magnetic_order": "ferromagnetic"}, "notes_on_the_results": {"notes": ["The remaining notes are on the crystal's structure and ground state.", "The ground state's Fermi level lies about 0.2 eV below a gap of about 1.7 eV, with 1 hole between them for every 18 atoms."]}, "run_times": {"this_property": ["Our DFT code, r²SCAN single point with Bader charges (18 atoms, 7×7×7 k-mesh, spin-polarised): 32 s on 16 vCPUs (Intel Xeon)."]}}